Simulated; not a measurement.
{"material": "Fm-3m Na₂S(111) on R-3 Te₄O₉(0001)", "family": "junctions of semiconductors and insulators", "design": {"substrate": "Te4O9", "film": "Na2S", "fit": 1}, "method": "One abrupt interface between two stoichiometric slabs in vacuum, at 0 K, with the film strained to the substrate. Indices are on the axes of each space group's standard setting. Each crystal was relaxed beforehand in r²SCAN+rVV10 in VASP. The learned potential PET-MAD ranked its faces and endings, and with D3 chose the arrangement, and but for magnetic metals and some other magnets set the film's thinning and inner displacements and each slab's far face, which DFT holds as they are. r²SCAN+rVV10 in our DFT code (PAW, 480 eV, dipole correction) relaxed up to 6 Å on each side of the interface, and the same atoms of each slab alone, for up to three pairs of endings. The values are those of the pair with the highest work of separation less the cost of its two cuts, which is the potential's less what the bare slabs gain in DFT. Band edges are those of the unstrained bulk crystals in HSE06, plus any spin–orbit shift from r²SCAN in VASP, lined up by the atoms' potentials in each slab's middle, and followed to the interface along any field there.", "check_against_measurements": {"summary": "The valence offsets were compared with published measurements on 103 pairs, whatever face was measured, and the conduction offsets on 40, many of them derived from measured gaps. They were 0.91 and 0.93 eV off (root mean square). Half of the valence offsets were within 0.38 eV, but 19 missed by over 1 eV, and the worst by 3.9 eV. Sorted afterwards, those with a face that is said to be made neutral by a partly filled plane, or with a warning of a field, did no better than predicting no change, and those with a gap of over 6 eV were about 1.2 eV off. The work and the dipole are unchecked. About a fifth of the library was added after this comparison: most of its magnets, ordered alloys and semimetals, every crystal of over 24 atoms, and those with Pr, Nd or a noble gas.", "properties": {"valence offset": {"bar": "missed, with a mean error in a change of 0.92 eV, against a bar of 0.35 and 1.76 for predicting no change", "least_change_taken_as_resolved": "0.95 eV"}, "conduction offset": {"bar": "missed, with a mean error in a change of 0.70 eV, against a bar of 0.35 and 1.42 for predicting no change", "least_change_taken_as_resolved": "0.95 eV"}}}, "known_limit": "Our DFT code often warns that a k-mesh, which is shifted off Γ, lacks the crystal's symmetry. For 107 bulk crystals with that warning, the HSE06 gaps were within 0.1 eV of VASP's. Its effect on the slabs is untested.", "warnings": ["Only those faces of Te₄O₉ that have small cells were tried, so it may have one of lower energy.", "Nothing tests how far the two crystals would react in time, or whether this interface could be grown. Other faces, endings or oxygen contents can give very different values."], "caution": "Some of these results are doubtful; see the notes after them.", "substrate": {"formula": "Te4O9", "space_group": "R-3", "lattice_lengths_A": [9.298, 9.298, 14.438], "face": "(0001)", "cells_in_the_ending": 1, "outer_planes_before_relaxing": "Te₃O₃, O₆ at 0.5 Å, Te at 1.1 Å, Te at 1.6 Å", "on_the_relaxed_bare_face": "each element's outermost atom lies at a depth of 0.0 Å for O and 0.2 Å for Te", "hse06_gap_eV": 3.62, "r2scan_rvv10_gap_without_spin_orbit_coupling_eV": 2.86, "spin_orbit_coupling_included": true, "bare_ionisation_energy_eV": 7.43, "bare_electron_affinity_eV": 3.81}, "film": {"formula": "Na2S", "space_group": "Fm-3m", "lattice_lengths_A": [6.476, 6.476, 6.476], "face": "(111)", "cells_in_the_ending": 1, "outer_planes_before_relaxing": "Na, S at 0.9 Å, Na at 1.9 Å", "on_the_relaxed_bare_face": "each element's outermost atom lies at a depth of 0.0 Å for Na and 0.8 Å for S", "note": "The lattice lengths are the unstrained crystal's, and the bare levels the strained film's.", "hse06_gap_eV": 3.59, "r2scan_rvv10_gap_without_spin_orbit_coupling_eV": 3.07, "spin_orbit_coupling_included": false, "bare_ionisation_energy_eV": 4.75, "bare_electron_affinity_eV": 1.16}, "fit": "4 cells of Na₂S(111) on 1 of Te₄O₉(0001), with [01-1] along [11-20], in 74.9 Å² and 164 atoms; the film is strained by +1.5% and +1.5% in the plane and −0.8% along its normal", "values": {"valence_offset_eV": 1.46, "conduction_offset_eV": 1.43, "work_of_separation_J_per_m2": 0.61, "shortest_distance_across_A": 2.32, "interface_dipole_eV": -1.22, "alignment": "staggered (type II), with the lower conduction edge in Te₄O₉ and the higher valence edge in Na₂S"}, "standard_errors": {}, "definitions": {"valence_offset_eV": "The film's valence edge less the substrate's.", "conduction_offset_eV": "The film's conduction edge less the substrate's.", "work_of_separation_J_per_m2": "The energy to part the interface into two relaxed slabs, with the film still strained.", "shortest_distance_across_A": "The shortest distance between an atom of the substrate and one of the film.", "interface_dipole_eV": "How far joining raises the film's levels against the substrate's, from where a common vacuum level puts them."}, "search": ["the learned potential PET-MAD, with D3's dispersion, relaxed 32 placings, and has a work of separation of 0.84 J/m² for this one", "Te₄O₉ ends, before relaxing and in one cell of its face, in Te₃O₃, O₆ at 0.5 Å, Te at 1.1 Å, Te at 1.6 Å", "Na₂S ends, before relaxing and in one cell of its face, in Na, S at 0.9 Å, Na at 1.9 Å"], "other_endings": [], "bonding": "shortest distance across 2.32 Å (Na–O, the film's atom first); contacts within 1.17 times their covalent radii and 0.7 Å of both atoms' shortest: Na–O 16.0 per nm² at 2.32–2.49 Å", "structure": {"cell_A": [[9.298, 0.0, 0.0], [-4.649, 8.052, 0.0], [0.0, 0.0, 50.4]], "symbols": "O O O Te Te Te O O O O O O Te Te O O O O O O Te Te Te O O O O O O Te Te Te O O O O O O Te Te O O O O O O Te Te Te O O O O O O Te Te Te O O O O O O Te Te O O O O O O Te Te Te O O O O O O Te Te Te O O O O O O Te Te O O O O O O Te Te Te O O O Na S Na Na S Na Na S Na Na S Na Na S Na Na S Na Na S Na Na S Na Na S Na Na S Na Na S Na Na S Na Na S Na Na S Na Na S Na Na S Na Na S Na Na S Na Na S Na Na S Na", "substrate_atoms": 104, "positions_from_the_learned_potential_A": [[1.53, 0.21, 7.39], [4.07, 6.62, 7.39], [8.35, 1.22, 7.39], [7.19, 2.8, 7.67], [3.48, 0.42, 7.66], [3.28, 4.83, 7.66], [1.52, 5.61, 7.79], [-0.55, 3.93, 7.79], [-0.98, 6.56, 7.79], [2.5, 2.9, 8.17], [5.91, 4.44, 8.18], [5.54, 0.71, 8.18], [0.0, 0.0, 8.51], [0.0, 5.37, 9.0], [7.01, 2.43, 9.53], [3.24, 0.77, 9.52], [3.69, 4.86, 9.52], [3.14, 7.74, 9.72], [0.48, 1.47, 9.71], [-3.61, 6.9, 9.71], [2.09, 2.48, 9.99], [5.75, 5.01, 10.0], [6.11, 0.57, 9.99], [-1.53, 5.22, 10.13], [0.64, 6.77, 10.13], [0.9, 4.12, 10.13], [6.18, 2.83, 12.28], [4.01, 1.29, 12.28], [3.76, 3.94, 12.28], [2.55, 5.54, 12.44], [-1.12, 3.08, 12.44], [-1.42, 7.49, 12.44], [1.52, 0.26, 12.65], [4.11, 6.61, 12.65], [8.32, 1.18, 12.65], [-2.27, 5.6, 12.95], [1.34, 7.22, 12.95], [0.93, 3.29, 12.95], [4.65, 2.68, 13.4], [4.65, 8.05, 13.83], [2.27, 5.13, 14.28], [-1.34, 3.52, 14.28], [-0.93, 7.45, 14.28], [3.13, 2.43, 14.58], [5.18, 4.13, 14.58], [5.63, 1.5, 14.58], [-2.55, 5.2, 14.78], [1.12, 7.66, 14.78], [1.42, 3.25, 14.78], [3.12, 7.91, 14.95], [0.64, 1.4, 14.95], [-3.76, 6.8, 14.95], [1.53, 5.51, 17.09], [-0.64, 3.97, 17.09], [-0.89, 6.62, 17.09], [2.55, 0.17, 17.26], [3.53, 5.76, 17.26], [7.88, 2.12, 17.26], [6.17, 2.94, 17.46], [4.11, 1.24, 17.46], [3.67, 3.87, 17.46], [7.03, 0.24, 17.76], [1.34, 1.85, 17.76], [5.58, 5.97, 17.76], [-0.0, 5.37, 18.21], [4.65, 2.68, 18.64], [-2.38, 7.82, 19.09], [3.31, 6.21, 19.09], [-0.93, 2.08, 19.09], [-1.52, 5.11, 19.39], [0.54, 6.81, 19.39], [0.98, 4.18, 19.39], [2.1, 7.88, 19.59], [1.12, 2.29, 19.59], [-3.23, 5.93, 19.59], [3.12, 2.54, 19.76], [5.29, 4.08, 19.76], [5.54, 1.43, 19.76], [1.55, 0.14, 21.94], [4.0, 6.63, 21.95], [8.4, 1.26, 21.94], [7.09, 2.83, 22.11], [3.55, 0.49, 22.11], [3.3, 4.72, 22.11], [1.54, 5.51, 22.2], [-0.65, 3.95, 22.2], [-0.91, 6.63, 22.21], [2.55, 2.81, 22.66], [5.81, 4.43, 22.65], [5.59, 0.8, 22.66], [4.65, 8.05, 23.03], [-0.0, 5.37, 23.38], [7.03, 2.47, 24.02], [3.27, 0.73, 24.02], [3.64, 4.84, 24.02], [3.14, 7.83, 24.33], [0.57, 1.41, 24.33], [-3.71, 6.85, 24.32], [2.19, 2.42, 24.55], [5.66, 4.94, 24.55], [6.1, 0.68, 24.55], [-1.56, 5.26, 24.53], [0.69, 6.76, 24.53], [0.86, 4.06, 24.52], [0.01, 8.04, 43.01], [4.66, 2.68, 42.19], [4.65, 5.37, 41.23], [4.65, 2.66, 39.37], [4.65, 5.35, 38.46], [0.01, 8.04, 37.55], [4.65, 5.35, 35.67], [0.01, 8.04, 34.75], [4.65, 2.67, 33.84], [0.01, 8.04, 31.96], [4.66, 2.67, 31.01], [4.58, 5.33, 30.06], [4.65, 2.67, 27.9], [2.33, 1.18, 27.26], [-1.18, 7.18, 25.81], [-2.32, 4.01, 43.01], [-2.32, 6.7, 42.19], [2.33, 1.34, 41.23], [-2.32, 6.69, 39.37], [2.33, 1.33, 38.46], [6.98, 4.01, 37.55], [2.33, 1.33, 35.67], [6.98, 4.01, 34.75], [-2.32, 6.7, 33.84], [6.98, 4.01, 31.96], [-2.36, 6.68, 31.11], [2.39, 1.27, 30.06], [-2.36, 6.46, 28.34], [4.53, 5.43, 27.26], [-0.99, 3.42, 25.81], [-4.64, 8.04, 43.01], [0.01, 2.68, 42.19], [0.01, 5.37, 41.23], [0.01, 2.66, 39.37], [0.01, 5.35, 38.46], [4.65, 8.04, 37.55], [0.01, 5.35, 35.67], [4.65, 8.04, 34.75], [0.01, 2.67, 33.84], [4.65, 8.04, 31.96], [0.04, 2.64, 31.11], [0.01, 5.35, 30.27], [0.23, 2.74, 28.34], [7.1, 1.4, 27.25], [4.65, 8.04, 26.3], [2.33, 4.01, 43.01], [2.33, 6.7, 42.19], [6.98, 1.34, 41.23], [2.33, 6.69, 39.37], [6.98, 1.33, 38.46], [2.33, 4.01, 37.55], [6.98, 1.33, 35.67], [2.33, 4.01, 34.75], [2.33, 6.7, 33.84], [2.33, 4.01, 31.96], [2.34, 6.74, 31.11], [6.99, 1.41, 30.06], [2.16, 6.84, 28.34], [0.01, 5.35, 27.64], [2.17, 5.48, 25.81]], "relaxed_positions_A": [[1.53, 0.21, 7.39], [4.07, 6.62, 7.39], [8.35, 1.22, 7.39], [7.19, 2.8, 7.67], [3.48, 0.42, 7.66], [3.28, 4.83, 7.66], [1.52, 5.61, 7.79], [-0.55, 3.93, 7.79], [-0.98, 6.56, 7.79], [2.5, 2.9, 8.17], [5.91, 4.44, 8.18], [5.54, 0.71, 8.18], [0.0, 0.0, 8.51], [0.0, 5.37, 9.0], [7.01, 2.43, 9.53], [3.24, 0.77, 9.52], [3.69, 4.86, 9.52], [3.14, 7.74, 9.72], [0.48, 1.47, 9.71], [-3.61, 6.9, 9.71], [2.09, 2.48, 9.99], [5.75, 5.01, 10.0], [6.11, 0.57, 9.99], [-1.53, 5.22, 10.13], [0.64, 6.77, 10.13], [0.9, 4.12, 10.13], [6.18, 2.83, 12.28], [4.01, 1.29, 12.28], [3.76, 3.94, 12.28], [2.55, 5.54, 12.44], [-1.12, 3.08, 12.44], [-1.42, 7.49, 12.44], [1.52, 0.26, 12.65], [4.11, 6.61, 12.65], [8.32, 1.18, 12.65], [-2.27, 5.6, 12.95], [1.34, 7.22, 12.95], [0.93, 3.29, 12.95], [4.65, 2.68, 13.4], [4.65, 8.05, 13.83], [2.27, 5.13, 14.28], [-1.34, 3.52, 14.28], [-0.93, 7.45, 14.28], [3.13, 2.43, 14.58], [5.18, 4.13, 14.58], [5.63, 1.5, 14.58], [-2.55, 5.2, 14.78], [1.12, 7.66, 14.78], [1.42, 3.25, 14.78], [3.12, 7.91, 14.95], [0.64, 1.4, 14.95], [-3.76, 6.8, 14.95], [1.53, 5.51, 17.09], [-0.64, 3.97, 17.09], [-0.89, 6.62, 17.09], [2.55, 0.17, 17.26], [3.53, 5.76, 17.26], [7.88, 2.12, 17.26], [6.17, 2.94, 17.46], [4.11, 1.24, 17.46], [3.67, 3.87, 17.46], [7.03, 0.24, 17.76], [1.34, 1.85, 17.76], [5.58, 5.97, 17.76], [0.0, 5.37, 18.21], [4.65, 2.68, 18.64], [-2.38, 7.82, 19.09], [3.31, 6.21, 19.09], [-0.93, 2.08, 19.09], [-1.52, 5.11, 19.39], [0.54, 6.81, 19.39], [0.98, 4.18, 19.39], [2.1, 7.88, 19.59], [1.12, 2.29, 19.59], [-3.23, 5.93, 19.59], [3.12, 2.54, 19.76], [5.29, 4.08, 19.76], [5.54, 1.43, 19.76], [1.55, 0.13, 21.94], [4.0, 6.64, 21.94], [8.41, 1.27, 21.94], [7.1, 2.85, 22.12], [3.57, 0.47, 22.12], [3.27, 4.72, 22.12], [1.53, 5.51, 22.23], [-0.64, 3.97, 22.23], [-0.89, 6.61, 22.23], [2.55, 2.82, 22.64], [5.82, 4.43, 22.64], [5.58, 0.79, 22.64], [4.65, 8.05, 23.01], [0.0, 5.36, 23.42], [7.05, 2.46, 24.01], [3.26, 0.71, 24.01], [3.64, 4.87, 24.01], [3.15, 7.84, 24.29], [0.57, 1.39, 24.29], [-3.72, 6.86, 24.29], [2.2, 2.39, 24.55], [5.62, 4.95, 24.55], [6.13, 0.7, 24.55], [-1.56, 5.28, 24.54], [0.71, 6.76, 24.54], [0.86, 4.05, 24.54], [0.01, 8.05, 43.07], [4.65, 2.68, 42.24], [4.65, 5.37, 41.29], [4.65, 2.67, 39.43], [4.65, 5.36, 38.51], [0.0, 8.04, 37.6], [4.65, 5.36, 35.72], [0.0, 8.04, 34.8], [4.65, 2.67, 33.89], [0.0, 8.04, 32.01], [4.65, 2.67, 30.99], [4.58, 5.34, 30.12], [4.65, 2.68, 27.96], [2.27, 1.23, 27.21], [-1.16, 7.19, 25.85], [-2.32, 4.02, 43.07], [-2.32, 6.71, 42.24], [2.33, 1.34, 41.29], [-2.32, 6.69, 39.43], [2.33, 1.33, 38.51], [6.98, 4.02, 37.6], [2.33, 1.33, 35.72], [6.98, 4.02, 34.8], [-2.32, 6.7, 33.89], [6.98, 4.02, 32.01], [-2.36, 6.69, 31.12], [2.38, 1.28, 30.12], [-2.36, 6.48, 28.39], [4.59, 5.46, 27.21], [-1.0, 3.44, 25.85], [-4.64, 8.05, 43.07], [0.01, 2.68, 42.24], [0.0, 5.37, 41.29], [0.0, 2.67, 39.43], [0.0, 5.36, 38.51], [4.65, 8.04, 37.6], [0.0, 5.36, 35.72], [4.65, 8.04, 34.8], [0.0, 2.67, 33.89], [4.65, 8.04, 32.01], [0.03, 2.64, 31.12], [0.0, 5.36, 30.32], [0.21, 2.76, 28.39], [7.09, 1.34, 27.21], [4.65, 8.05, 26.27], [2.33, 4.02, 43.07], [2.33, 6.71, 42.24], [6.98, 1.34, 41.29], [2.33, 6.69, 39.43], [6.98, 1.33, 38.51], [2.33, 4.02, 37.6], [6.98, 1.33, 35.72], [2.33, 4.02, 34.8], [2.33, 6.7, 33.89], [2.33, 4.02, 32.01], [2.34, 6.74, 31.12], [7.0, 1.4, 30.12], [2.15, 6.84, 28.39], [0.0, 5.36, 27.65], [2.17, 5.45, 25.84]], "largest_force_eV_per_A": 0.067}, "notes_on_the_results": {"warnings": ["The joined cell has rearranged, moving an atom of Na in Na₂S by 1.6 Å, and another search could end elsewhere."]}, "run_times": ["structure search with the learned potential PET-MAD and D3 (164 atoms): 483 s on 16 vCPUs (Intel Xeon).", "r²SCAN+rVV10 potentials and edges of a bulk crystal in our DFT code, 2 runs (3 to 26 atoms): 4 to 13 s each on 16 vCPUs (AMD EPYC).", "HSE06 band edges of a bulk crystal in our DFT code (26 atoms): 14 s on 60 vCPUs (Intel Xeon).", "HSE06 band edges of a bulk crystal in our DFT code (3 atoms): 6 s on 16 vCPUs (AMD EPYC).", "r²SCAN+rVV10 relaxation of a slab in our DFT code, 3 runs (60 to 164 atoms): 22 to 332 s each on 16 vCPUs (AMD EPYC, Intel Xeon).", "r²SCAN+rVV10 single point of a slab in our DFT code, 3 runs (60 to 164 atoms): 86 to 321 s each on 16 vCPUs (Intel Xeon)."]}